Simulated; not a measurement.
{"reaction": "SnH3(CH3) + AlH3 → SnH4 + AlH2(CH3)", "what": "Exchange of ligands in the gas: CH3 on Sn changes places with H on the Al of AlH3.", "about": "One reaction of two uncharged molecules in the gas. The first is a precursor for atomic layer or chemical vapour deposition, a fragment of one or the product of its earlier exchanges, and the other a co-reactant, etchant, by-product or radical that it may meet. Such reactions run where doses overlap, and are only analogues of those on a surface. The reaction was listed by rule, so the same pair may react faster in another way, and its molecules may never have been made. Each is taken as a monomer, though some, such as BH3 and many of Al's, dimerise. Formulas show which atoms are joined, and no multiple bonds.", "method": {"program": "PySCF 2.15.1, in Gaussian basis sets with density fitting. Elements beyond Kr have scalar-relativistic core potentials, and lighter ones no relativity.", "search": "The learned potential OrbMol-v2 searched each molecule's shapes, conformers and spins. It sought the path from random guesses with the bonds half made, and by drawing the free molecules together, and followed each saddle down on both sides. Isomers of one complex are taken to interconvert freely.", "structures": "The lowest few forms of each molecule and the lowest path's saddles were relaxed in ωB97X-D3(BJ), in def2-TZVP with def2-SVP on C and H. So were that path's intermediates, and the reactants' complex and the deepest one where the potential binds them by over 34 kJ/mol, in one whole spin. That functional also gave the harmonic vibrations (by finite differences), the dipoles, the Mayer bond orders and the Hirshfeld charges, whose free atoms are spherical, spin-restricted Hartree–Fock ones.", "energies": "Single points on those structures in def2-TZVPD, with no counterpoise correction. ωB97M-V is the main method, and each molecule has the spin that is lowest in it. Open shells are unrestricted, and so is a singlet saddle, pair's complex or molecule with a partly filled d shell, where ωB97X-D3(BJ) finds that lower. Those states were tested for stability only in that functional, from which the others start. The d⁰ molecules of Cr, Ru and Os were tested too, unless a doubt says otherwise, but are taken as open shells only where all four functionals prefer that by 8 kJ/mol or more, since exact exchange favours it. Other singlet molecules are restricted and untested. r²SCAN has no exact exchange, and usually puts barriers too low. Spin–orbit coupling is left out, but for the levels of free O, OH and halogen atoms, which are from separate first-order PBE0 runs in our DFT code.", "CCSD(T)": "On restricted Hartree–Fock orbitals with a frozen core, in def2-TZVPP, plus MP2's change on going to def2-QZVPP. It isn't extrapolated to a complete basis. Transition metals' outer s and p shells, and the d shells of Ga to Br and In to I, are correlated in these valence bases with no counterpoise correction, which overbinds their saddles and complexes (by up to 26 kJ/mol, or 39%, in a few tests in MP2).", "thermal_terms": "Ideal gases at 1 bar, of rigid rotors with unscaled harmonic vibrations, each in one conformer. The entropy of modes under about 100 cm⁻¹ is damped by Grimme's formula. All the methods share these terms.", "rates": "Transition-state theory from the free reactants over each saddle, with Eckart's tunnelling. That is in series with their meeting, as hard spheres 5 Å across, and with the products' parting, by detailed balance with such a meeting (or for a single product, with its falling apart at kT/h). They're forward rates, in the limit of high pressure, with any complex in a steady state. An error of 10 kJ/mol changes one eightfold at 300 °C. The shared entropies' error can be tenfold too, and isn't in the spread."}, "known_errors": ["Against measurements on small molecules, ωB97M-V missed three of our five marks. Its reaction enthalpies are off by 7 kJ/mol on average (8%) in 27 cases with no transition metal, which passed, and by 20 (24%) in 14 with one, which missed. Its 16 rates of abstraction are off threefold on average, which passed. Its 12 other rates are off twentyfold, and their changes between like cases by 106%, which missed. The worst are its only two of transition metals: Ti(NMe2)4 with NH3 is ten million times too slow, for no known reason, and Fe(CO)4 with H2, which changes spin, 20,000 times too fast. Its 20 activation energies are off by 7 kJ/mol (42%), which missed. In that order CCSD(T), which lacks that Ti case, is off by 6%, 16%, elevenfold, eightfold and 21%. Four more cases have no calculated rate. Nearly all the rates are of silanes and germanes, and none is of Mo, W, Ru, Rh or Ir, nor of an exchange between centres, a silylation, an addition to an oxo or a transfer of O.", "In 47 random cases with a rate, most of them small, a separate search from other random starts gave one over ten times higher in 1 (2%), by 300,000 times, and over ten times lower in 2.", "DFT refines only the potential's lowest saddle for a stage, unless that fails. "], "molecules": {"SnH3(CH3)": {"spin": "singlet", "reacting_bonds": ["Sn–C 2.13 Å, order 1.04"], "charges_e": ["Sn +0.39"], "dipole_D": 0.78, "symmetry_number": 3}, "AlH3": {"spin": "singlet", "reacting_bonds": ["Al–H 1.59 Å, order 0.95"], "charges_e": ["Al +0.49"], "dipole_D": 0.0, "symmetry_number": 6}, "SnH4": {"spin": "singlet", "reacting_bonds": ["Sn–H 1.70 Å, order 0.95"], "charges_e": ["Sn +0.35"], "dipole_D": 0.0, "symmetry_number": 12}, "AlH2(CH3)": {"spin": "singlet", "reacting_bonds": ["Al–C 1.95 Å, order 1.07"], "charges_e": ["Al +0.52"], "dipole_D": 0.82, "symmetry_number": 2}}, "reaction_enthalpy_at_298_K_kJ_mol": {"ωB97M-V": -23.4, "PW6B95-D3(BJ)": -22.8, "PBE0-D3(BJ)": -23.5, "r²SCAN-D4": -25.8, "CCSD(T)": -16.3, "range": "9.5 kJ/mol, 42% of their mean size", "signs": "agree"}, "of_which_zero_point_kJ_mol": -1.4, "reaction_entropy_at_298_K_J_mol_K": 8.0, "ωB97M-V_reaction_free_energy_at_1_bar_kJ_mol": {"100 °C": -26.2, "200 °C": -26.6, "300 °C": -27.0, "400 °C": -27.4}, "paths": [{"whole_spin": "singlet", "tries": 192, "path": "The lowest found. A lower one may exist.", "stages": [{"saddle_between": "the reactants' complex and the products' complex, by descents in DFT", "imaginary_mode_cm-1": "277i", "enthalpy_over_the_free_reactants_at_298_K_kJ_mol": {"ωB97M-V": 43.8, "PW6B95-D3(BJ)": 32.5, "PBE0-D3(BJ)": 29.3, "r²SCAN-D4": 25.0, "CCSD(T)": 43.7, "range": "18.8 kJ/mol, 54% of their mean size", "signs": "agree"}, "of_which_zero_point_kJ_mol": 10.9, "entropy_at_298_K_J_mol_K": -140.8, "parting": ["Sn–C 2.49 Å, order 0.46", "Al–H 1.67 Å, order 0.54"], "forming": ["Sn–H 2.00 Å, order 0.35", "Al–C 2.10 Å, order 0.66"], "other_bonds_between_the_two": ["Sn–Al 2.84 Å, order 0.27"], "charge_on_the_first_reactants_atoms_e": 0.14, "structure_Å": "Sn 0.00 0.00 0.00; C -0.48 2.14 -1.18; H -1.52 2.11 -0.85; H 0.13 2.66 -0.42; H -0.48 2.84 -2.05; H -0.97 -1.40 -0.11; H 1.62 -0.22 0.45; H -0.74 0.97 1.22; Al 0.29 0.90 -2.68; H 0.57 -0.52 -1.85; H 1.71 1.49 -3.07; H -0.90 0.63 -3.69"}], "lowest_complexes_found": [{"what": "the products' complex", "enthalpy_over_the_free_reactants_at_298_K_kJ_mol": {"ωB97M-V": -44.1, "PW6B95-D3(BJ)": -48.9, "PBE0-D3(BJ)": -51.3, "r²SCAN-D4": -52.6, "range": "8.5 kJ/mol, 17% of their mean size", "signs": "agree"}, "entropy_at_298_K_J_mol_K": -114.5, "parting": ["Sn–C 4.10 Å, order 0.00", "Al–H 1.93 Å, order 0.23"], "forming": ["Sn–H 1.75 Å, order 0.71", "Al–C 1.96 Å, order 1.07"], "other_bonds_between_the_two": ["Sn–Al 3.12 Å, order 0.20"], "charge_on_the_first_reactants_atoms_e": 0.03}, {"what": "the reactants' complex", "enthalpy_over_the_free_reactants_at_298_K_kJ_mol": {"ωB97M-V": -32.8, "PW6B95-D3(BJ)": -39.4, "PBE0-D3(BJ)": -40.8, "r²SCAN-D4": -40.8, "range": "8.0 kJ/mol, 21% of their mean size", "signs": "agree"}, "entropy_at_298_K_J_mol_K": -116.7, "parting": ["Sn–C 2.11 Å, order 1.08", "Al–H 1.60 Å, order 0.89"], "forming": ["Sn–H 2.91 Å, order 0.05", "Al–C 3.63 Å, order 0.00"], "other_bonds_between_the_two": ["Sn–Al 3.08 Å, order 0.21", "H–Al 1.87 Å, order 0.27"], "charge_on_the_first_reactants_atoms_e": 0.19}]}], "rates": {"°C": [100, 200, 300, 400], "log10_rate_constant_cm3_per_molecule_and_s": {"ωB97M-V": [-19.9, -18.4, -17.5, -16.8], "PW6B95-D3(BJ)": [-18.3, -17.2, -16.4, -15.9], "PBE0-D3(BJ)": [-17.9, -16.8, -16.1, -15.6], "r²SCAN-D4": [-17.3, -16.4, -15.8, -15.3], "CCSD(T)": [-19.9, -18.4, -17.5, -16.8], "range": [2.6, 2.0, 1.7, 1.5]}, "ωB97M-V_log10_chance_per_collision": [-10.5, -9.1, -8.2, -7.5], "ωB97M-V_limited_at_300_°C_by": "a saddle", "ωB97M-V_tunnelling_factor_at_the_highest_saddle": [1.1, 1.0, 1.0, 1.0]}, "run_times": ["search over shapes, conformers and spins, with the learned potential OrbMol-v2, 4 runs (4 to 8 atoms): 13 to 23 s each on 4 vCPUs (AMD EPYC, Intel Xeon).", "ωB97X-D3(BJ) relaxations and vibrations, and single points in four functionals, in PySCF, 4 runs (4 to 8 atoms): 15 to 163 s each on 4 vCPUs (AMD EPYC, Intel Xeon).", "search for a reaction's path, with the learned potential OrbMol-v2, 2 runs (12 atoms): 144 to 497 s each on 16 vCPUs (AMD EPYC, Intel Xeon).", "ωB97X-D3(BJ) saddle search and vibrations, and single points in four functionals, in PySCF (12 atoms): 993 s on 4 vCPUs (Intel Xeon).", "ωB97X-D3(BJ) relaxation of a complex, its vibrations, and single points in four functionals, in PySCF, 2 runs (12 atoms): 491 to 498 s each on 4 vCPUs (Intel Xeon).", "CCSD(T) in a triple-zeta basis, and MP2 in that and a quadruple-zeta one, in PySCF (12 atoms): 446 s on 8 vCPUs (AMD EPYC).", "CCSD(T) in a triple-zeta basis, and MP2 in that and a quadruple-zeta one, in PySCF, 4 runs (4 to 8 atoms): 7 to 155 s each on 4 vCPUs (AMD EPYC, Intel Xeon)."]}